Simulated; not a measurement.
{"formula": "RaCoIO6", "space_group": "P312", "property": "effective masses", "method": {"name": "r²SCAN without spin–orbit coupling or phonons, as the bare bands' conductivity masses, averaged over each edge's carriers at 300 K", "program": "The DFT code and BoltzTraP2 26.3.1"}, "notes": ["A carrier's mass is the harmonic mean over directions.", "The distance to the next band is the least at one k-point, among the states within 0.1 eV of the edge.", "Spin–orbit coupling on its heavy atoms can change the masses markedly.", "Coordinates of k are in the reciprocal axes of the conventional cell.", "The remaining notes are on the crystal's structure and ground state.", "Nearly all the compounds of Ra from which the hull is built are copies of like elements' compounds, so a missing competing phase is likelier than usual.", "The gap in r²SCAN is typically 20 to 30% too narrow, by our tests."], "caution": "Some of these results are doubtful; see the notes after them.", "structure": {"cell": {"a": 5.054, "c": 6.049}, "sites": [["Ra", "1a", 0, 0, 0], ["Co", "1d", "1/3", "2/3", 0.5], ["I", "1f", "2/3", "1/3", 0.5], ["O", "6l", 0.3817, 0.002, 0.6765]], "relaxed_in": "r²SCAN", "starting_structure": "a guess, made by putting other elements into another crystal's structure, with its cell estimated from like compounds, by learned potentials and a fit to DFT's volumes"}, "values": {"electron_mass_mₑ": 2.4, "electron_masses_by_direction_mₑ": {"in the ab plane": 1.8, "along c": 6.8}, "electron_density_of_states_mass_mₑ": 3.7, "effective_density_of_conduction_states_at_300_K_per_cm3": 1.8e+20, "conduction_bottom_at": "near k = (0.33, 0.33, 0.03)", "distance_to_the_next_conduction_band_eV": 0.48, "hole_mass_mₑ": 14, "hole_masses_by_direction_mₑ": {"in the ab plane": 13, "along c": 16}, "hole_density_of_states_mass_mₑ": 17, "effective_density_of_valence_states_at_300_K_per_cm3": 1.8e+21, "valence_top_at": "near k = (0.33, 0.33, 0.03)", "distance_to_the_next_valence_band_eV": 0.04}, "ground_state": {"method": "r²SCAN", "program": "dft", "energy_above_hull_meV_per_atom": 0, "magnetic_order": "none"}, "notes_on_the_results": {"notes": ["HSE06 puts the conduction bottom at Γ, so the electrons' masses may differ from these.", "HSE06 puts the valence top at K, so the holes' masses may differ from these.", "The gap of these bands, 2.06 eV, is well under HSE06's with spin–orbit coupling, 3.92, but HSE06 can overstate the gaps of such compounds, so either may be the nearer."], "on_the_method": {"known_error": "We have no test on bands as narrow as its holes', whose masses depend strongly on the functional, and whose real carriers often hop as small polarons."}}, "run_times": {"this_property": ["r²SCAN single point with band energies, 4 runs (9 atoms, 81 k-points): from 12 s (bands at 1 k-point) to 48 s (bands at 170 k-points) on 4 vCPUs (Intel Xeon), summing to 92 s.", "r²SCAN single point with band energies, 2 runs (9 atoms, 81 k-points, bands at 320 k-points): 13 to 20 s each on 16 vCPUs (Intel Xeon).", "BoltzTraP2, band interpolation and Boltzmann transport (9 atoms, 5 bands, 207 irreducible k-points): 6 s on 4 vCPUs (AMD EPYC).", "Together these used 15 vCPU-minutes."]}}